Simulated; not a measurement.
{"formula": "Zr3Ru3Ge2Si", "space_group": "P-62m", "property": "Bader charges", "method": {"name": "r²SCAN, with Bader's analysis of the density", "program": "our DFT code", "known_error": "In our tests on over 100 crystals, our DFT code's and VASP's mean charges of an element differed by 0.01 e in the median, and by about 0.3 e at most, in perchlorates, where our DFT code's match a calculation with all the electrons."}, "notes": ["A Bader charge is not an oxidation state: in a salt it's usually smaller, and in an alloy it also counts how the atoms share the space.", "Our own script averages the atoms' charges, and gives any maximum of the density on a bond between two like atoms of a non-metal or metalloid to those atoms.", "Electrons between the atoms, as in an electride, count as an atom's unless the density has a maximum there."], "values": {"mean_charges_e": {"Zr": 1.64, "Ru": -0.9, "Ge": -1.18, "Si": 0.12}, "mean_basin_volumes_Å3": {"Zr": 13.3, "Ru": 18.8, "Ge": 18.8, "Si": 12.2}}, "structure": {"cell": {"a": 6.771, "c": 3.684}, "sites": [["Zr", "3f", 0.4094, 0, 0], ["Ru", "3g", 0.7601, 0, 0.5], ["Ge", "2d", "1/3", "2/3", 0.5], ["Si", "1a", 0, 0, 0]], "relaxed_in": "r²SCAN", "starting_structure": "a guess, made by putting other elements into another crystal's structure, and relaxing or resizing it with learned potentials"}, "ground_state": {"method": "r²SCAN", "program": "our DFT code", "energy_above_hull_meV_per_atom": 0, "magnetic_order": "none"}, "run_times": {"this_property": ["Our DFT code, r²SCAN single point with Bader charges (9 atoms, 896 k-points): 36 s on 4 vCPUs (AMD EPYC)."]}}